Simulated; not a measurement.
{"material": "Pmmn CuTe(001) on Cmc2₁ Gd₃GaO₆(110)", "family": "metals on semiconductors and insulators", "design": {"substrate": "Gd3GaO6", "film": "CuTe", "fit": 1}, "method": "One abrupt interface between two stoichiometric slabs in vacuum, at 0 K, with the film strained to the substrate. Indices are on the axes of each space group's standard setting. Each crystal was relaxed beforehand in r²SCAN+rVV10 in VASP. The learned potential PET-MAD ranked its faces and endings, and with D3 chose the arrangement, and but for magnetic metals and some other magnets set the film's thinning and inner displacements and each slab's far face, which DFT holds as they are. r²SCAN+rVV10 in our DFT code (PAW, 480 eV, dipole correction) relaxed up to 6 Å on each side of the interface, and the same atoms of each slab alone, for up to three pairs of endings. The values are those of the pair with the highest work of separation less the cost of its two cuts, which is the potential's less what the bare slabs gain in DFT. Band edges are those of the unstrained bulk crystals in HSE06, plus any spin–orbit shift from r²SCAN in VASP, lined up by the atoms' potentials in each slab's middle, and followed to the interface along any field there.", "check_against_measurements": {"summary": "The barriers were compared with published measurements on 249 pairs, whatever face was measured and with a pair's two barriers related by its measured gap, and were 0.45 eV off for electrons and 0.53 for holes (root mean square), with the largest misses on wide gaps. Their differences between two substrates under one metal beat predicting none, though for electrons only narrowly without the gaps of over 5 eV, but those between two metals on one substrate didn't: they were 0.44 eV off against 0.38, though 70% of those measured at 0.2 eV or more had the right sign. The works were compared with those of 62 pairs, mostly from liquid drops on ceramics or glass and then raised by 28% (the median by which the solid metals' calculated surface energies exceed their liquids' measured surface tensions), and were 0.76 J/m² too high on average, most of all on nitrides, SiC and diamond, and their differences were worse than predicting none (1.04 against 0.54 J/m²). The dipole is unchecked. Where two metals' barriers were calculated to differ by 0.65 eV or more, the measured difference was typically a third of that, so a ranking of metals is the calculation's, and may not hold in real contacts. The 25 electron barriers that were calculated at 0.6 eV or less, with 1.5 eV or more for holes, were 0.5 eV too low on average. About a fifth of the library was added after this comparison: most of its magnets, ordered alloys and semimetals, every crystal of over 24 atoms, and those with Pr, Nd or a noble gas. Eleven electron barriers with those metals, seven of them Cr's, were then 0.77 eV off, or 0.43 without Cr on BN, which was 2.2 eV too low. Three more were stopped unfinished.", "properties": {"electron barrier": {"bar": "missed, with an error in a change of substrate of 0.63 eV, against a bar of 0.40 and 1.31 for predicting no change", "least_change_taken_as_resolved": "0.65 eV"}, "hole barrier": {"bar": "missed, with an error in a change of substrate of 0.80 eV, against a bar of 0.40 and 1.71 for predicting no change", "least_change_taken_as_resolved": "0.8 eV"}}, "failed": {"a barrier's change between two metals on one substrate": "an error of 0.44 eV, against a bar of 0.40 and 0.38 for predicting no change", "work of separation": "an error in a change of 1.04 J/m², against a bar of 0.45 and 0.54 for predicting no change"}}, "warnings": ["The 4f electrons of Gd are held in the core, as for a trivalent atom, by pslibrary's PAW files with an added f projector that was set by agreement with VASP.", "Nothing tests how far the two crystals would react in time, or whether this interface could be grown. Other faces, endings or oxygen contents can give very different values."], "caution": "Some of these results are doubtful; see the notes after them.", "substrate": {"formula": "Gd3GaO6", "space_group": "Cmc2_1", "lattice_lengths_A": [8.907, 11.164, 5.448], "face": "(110)", "cells_in_the_ending": 1, "outer_planes_before_relaxing": "O, GdO at 0.4 Å, GaO at 1.2 Å, GdO at 1.9 Å", "on_the_relaxed_bare_face": "each element's outermost atom lies at a depth of 0.0 Å for O, 0.2 Å for Gd and 0.7 Å for Ga", "hse06_gap_eV": 5.33, "r2scan_rvv10_gap_without_spin_orbit_coupling_eV": 4.24, "spin_orbit_coupling_included": true, "bare_ionisation_energy_eV": 6.18, "bare_electron_affinity_eV": 0.85}, "film": {"formula": "CuTe", "space_group": "Pmmn", "lattice_lengths_A": [3.195, 3.984, 7.101], "face": "(001)", "cells_in_the_ending": 1, "outer_planes_before_relaxing": "Te, Cu at 1.7 Å, Cu at 2.2 Å", "on_the_relaxed_bare_face": "each element's outermost atom lies at a depth of 0.0 Å for Te and 1.6 Å for Cu", "note": "The lattice lengths are the unstrained crystal's, and the bare levels the strained film's.", "bare_work_function_eV": 4.7}, "fit": "9 cells of CuTe(001) on 3 of Gd₃GaO₆(110), with [1-20] along [1-12], in 116.7 Å² and 252 atoms; the film is strained by +4.7% and −2.7% in the plane and −1.4% along its normal", "values": {"electron_barrier_eV": 3.62, "hole_barrier_eV": 1.7, "work_of_separation_J_per_m2": 0.38, "shortest_distance_across_A": 2.94, "interface_dipole_eV": 0.23}, "standard_errors": {}, "definitions": {"electron_barrier_eV": "The substrate's conduction edge less the Fermi level.", "hole_barrier_eV": "The Fermi level less the substrate's valence edge.", "work_of_separation_J_per_m2": "The energy to part the interface into two relaxed slabs, with the film still strained.", "shortest_distance_across_A": "The shortest distance between an atom of the substrate and one of the film.", "interface_dipole_eV": "How far joining raises the film's levels against the substrate's, from where a common vacuum level puts them."}, "search": ["the learned potential PET-MAD, with D3's dispersion, relaxed 32 placings, and has a work of separation of 0.47 J/m² for this one", "Gd₃GaO₆ ends, before relaxing and in one cell of its face, in O, GdO at 0.4 Å, GaO at 1.2 Å, GdO at 1.9 Å", "CuTe ends, before relaxing and in one cell of its face, in Te, Cu at 1.7 Å, Cu at 2.2 Å", "the potential has no spin, and was given Y in place of Gd"], "other_endings": [], "bonding": "shortest distance across 2.94 Å (Te–O, the film's atom first); contacts within 1.17 times their covalent radii and 0.7 Å of both atoms' shortest: Te–Gd 4.3 per nm² at 3.26–3.71 Å", "structure": {"cell_A": [[5.448, 7.141, 0.0], [-10.897, 7.141, 0.0], [0.0, 0.0, 46.08]], "symbols": "O Gd O Ga O Gd O O Gd O O Gd O O Gd O Ga O Gd O O Gd O Ga O Gd O O Gd O O Gd O O Gd O Ga O Gd O O Gd O Ga O Gd O O Gd O O Gd O O Gd O Ga O Gd O O Gd O Ga O Gd O O Gd O O Gd O O Gd O Ga O Gd O O Gd O Ga O Gd O O Gd O O Gd O O Gd O Ga O Gd O O Gd O Ga O Gd O O Gd O O Gd O O Gd O Ga O Gd O O Gd O Ga O Gd O O Gd O O Gd O O Gd O Ga O Gd O O Gd O Ga O Gd O O Gd O O Gd O O Gd O Ga O Gd O O Gd O Ga O Gd O O Gd O O Gd O O Gd O Ga O Gd O Te Cu Cu Te Te Cu Cu Te Te Cu Cu Te Te Cu Cu Te Te Cu Cu Te Te Cu Cu Te Te Cu Cu Te Te Cu Cu Te Te Cu Cu Te Te Cu Cu Te Te Cu Cu Te Te Cu Cu Te Te Cu Cu Te Te Cu Cu Te Te Cu Cu Te Te Cu Cu Te Te Cu Cu Te Te Cu Cu Te", "substrate_atoms": 180, "positions_from_the_learned_potential_A": [[-9.72, 6.86, 6.54], [-4.99, 11.96, 6.82], [-4.14, 10.0, 6.79], [-4.96, 8.42, 7.27], [-1.3, 8.54, 7.59], [-7.95, 6.75, 8.16], [-6.68, 4.8, 8.06], [-3.89, 12.14, 8.62], [-2.68, 10.18, 8.69], [-3.98, 8.25, 8.94], [-6.74, 6.88, 10.05], [-5.44, 4.86, 10.23], [-1.23, 10.1, 10.43], [-3.96, 10.36, 10.72], [-5.19, 8.51, 10.83], [-9.59, 6.47, 11.44], [-7.76, 6.65, 11.57], [-6.8, 5.17, 12.19], [-2.48, 10.32, 12.31], [-1.56, 8.0, 12.65], [-4.28, 8.67, 13.18], [-5.2, 13.48, 13.52], [-4.08, 11.5, 13.65], [-5.04, 10.01, 14.26], [-1.41, 10.22, 14.42], [-2.48, 8.18, 14.99], [-6.69, 6.31, 15.17], [-9.41, 6.58, 15.39], [-2.73, 11.8, 15.68], [-4.08, 9.75, 15.84], [-1.35, 8.5, 16.95], [-5.46, 6.45, 17.11], [-6.69, 4.53, 17.4], [-3.96, 11.94, 17.62], [-5.2, 10.07, 17.8], [-4.13, 8.03, 18.37], [-2.31, 8.24, 18.54], [-6.8, 6.75, 19.15], [-2.48, 11.91, 19.27], [-1.56, 9.58, 19.61], [-4.28, 10.26, 20.15], [-5.2, 7.93, 20.49], [-4.08, 13.08, 20.61], [-5.05, 11.61, 21.19], [-6.87, 4.64, 21.33], [-2.48, 9.74, 21.95], [-1.24, 7.88, 22.06], [-3.95, 8.14, 22.34], [-8.18, 6.25, 22.6], [-4.04, 11.38, 22.73], [-1.27, 10.01, 23.81], [0.03, 8.07, 24.1], [-6.64, 6.12, 24.18], [-9.41, 6.31, 24.74], [-5.25, 11.52, 24.63], [-4.06, 9.71, 25.18], [-2.26, 9.83, 25.46], [-1.43, 8.27, 25.93], [-7.75, 6.31, 26.04], [-1.55, 11.39, 26.18], [1.18, 6.86, 6.54], [0.46, 4.82, 6.82], [1.3, 2.86, 6.79], [0.49, 1.28, 7.27], [-6.75, 8.54, 7.59], [2.95, 6.75, 8.16], [-6.68, 11.94, 8.06], [1.55, 5.0, 8.62], [-8.13, 10.18, 8.69], [-9.43, 8.25, 8.94], [4.15, 6.88, 10.05], [-5.44, 12.0, 10.23], [-6.68, 10.1, 10.43], [1.49, 3.22, 10.72], [0.26, 1.37, 10.83], [1.31, 6.47, 11.44], [3.14, 6.65, 11.57], [-6.8, 12.31, 12.19], [-7.93, 10.32, 12.31], [-7.0, 8.0, 12.65], [-9.73, 8.67, 13.18], [0.24, 6.34, 13.52], [1.37, 4.36, 13.65], [0.41, 2.87, 14.26], [-6.85, 10.22, 14.42], [-7.93, 8.18, 14.99], [4.21, 6.31, 15.17], [1.48, 6.58, 15.39], [2.72, 4.66, 15.68], [1.37, 2.61, 15.84], [-6.8, 8.5, 16.95], [-5.46, 13.59, 17.11], [-6.69, 11.67, 17.4], [1.48, 4.8, 17.62], [0.24, 2.93, 17.8], [-9.58, 8.03, 18.37], [-7.76, 8.24, 18.54], [4.1, 6.75, 19.15], [2.97, 4.77, 19.27], [-7.0, 9.58, 19.61], [1.17, 3.12, 20.15], [0.24, 0.79, 20.49], [1.37, 5.94, 20.61], [0.4, 4.47, 21.19], [-6.87, 11.79, 21.34], [-7.93, 9.74, 21.95], [-6.69, 7.88, 22.06], [-9.41, 8.14, 22.36], [2.72, 6.25, 22.6], [1.41, 4.23, 22.74], [-6.72, 10.01, 23.8], [-5.42, 8.06, 24.09], [4.27, 6.12, 24.19], [1.49, 6.32, 24.72], [0.21, 4.39, 24.64], [1.38, 2.55, 25.19], [-7.72, 9.82, 25.45], [-6.86, 8.25, 25.91], [3.14, 6.3, 26.05], [-7.02, 11.36, 26.17], [-4.27, 6.86, 6.54], [-4.99, 4.82, 6.82], [-4.14, 2.86, 6.79], [0.49, 8.42, 7.27], [-1.3, 1.4, 7.59], [-2.5, 6.75, 8.16], [-1.24, 4.8, 8.06], [-3.89, 5.0, 8.62], [-2.68, 3.04, 8.69], [1.46, 8.25, 8.94], [-1.29, 6.88, 10.05], [0.01, 4.86, 10.23], [-1.23, 2.96, 10.43], [-3.96, 3.22, 10.72], [0.26, 8.51, 10.83], [-4.14, 6.47, 11.44], [-2.31, 6.65, 11.57], [-1.35, 5.17, 12.19], [-2.48, 3.18, 12.31], [3.89, 8.0, 12.65], [1.17, 8.67, 13.18], [-5.2, 6.34, 13.52], [-4.08, 4.36, 13.65], [0.41, 10.01, 14.26], [-1.41, 3.08, 14.42], [2.97, 8.18, 14.99], [-1.24, 6.31, 15.17], [-3.96, 6.58, 15.39], [-2.73, 4.66, 15.68], [1.37, 9.75, 15.84], [-1.35, 1.36, 16.95], [-0.01, 6.45, 17.11], [-1.24, 4.53, 17.4], [-3.96, 4.8, 17.62], [0.24, 10.07, 17.8], [1.32, 8.03, 18.37], [3.14, 8.24, 18.54], [-1.35, 6.75, 19.15], [-2.48, 4.77, 19.27], [-1.56, 2.44, 19.61], [-4.28, 3.12, 20.15], [0.24, 7.93, 20.49], [-4.08, 5.94, 20.61], [-5.05, 4.47, 21.18], [-1.42, 4.64, 21.34], [-2.47, 2.6, 21.97], [4.21, 7.88, 22.07], [1.49, 8.15, 22.35], [-2.72, 6.25, 22.59], [-4.03, 4.24, 22.72], [-1.28, 2.87, 23.84], [0.02, 0.92, 24.11], [-1.17, 6.12, 24.18], [-3.96, 6.31, 24.71], [-5.24, 4.39, 24.6], [1.39, 9.73, 25.19], [-2.26, 2.7, 25.5], [-1.45, 1.12, 25.97], [-2.29, 6.31, 26.03], [-1.53, 4.25, 26.22], [2.16, 3.57, 39.54], [2.77, 5.56, 37.95], [-7.21, 10.33, 37.34], [-6.62, 12.31, 35.75], [2.16, 3.59, 32.7], [2.66, 5.61, 31.13], [-7.24, 10.34, 30.53], [-6.56, 12.36, 29.04], [3.38, 7.54, 39.54], [-1.46, 2.38, 37.95], [4.9, 7.15, 37.34], [0.04, 2.0, 35.75], [3.36, 7.56, 32.73], [-1.39, 2.37, 31.14], [4.92, 7.17, 30.58], [0.01, 1.99, 28.89], [-0.86, 4.37, 39.54], [-0.25, 6.35, 37.95], [0.66, 3.98, 37.34], [1.25, 5.96, 35.75], [-0.88, 4.37, 32.74], [-0.06, 6.31, 31.22], [0.66, 3.93, 30.49], [1.2, 5.95, 28.87], [0.35, 8.33, 39.54], [-4.49, 3.18, 37.95], [1.87, 7.95, 37.34], [-2.98, 2.79, 35.75], [0.33, 8.34, 32.77], [-4.59, 3.21, 31.16], [1.83, 7.97, 30.52], [-3.0, 2.78, 28.96], [-3.89, 5.16, 39.54], [-3.28, 7.14, 37.95], [-2.37, 4.77, 37.34], [-1.77, 6.76, 35.75], [-3.93, 5.15, 32.76], [-3.62, 7.16, 31.17], [-2.45, 4.7, 30.61], [-1.82, 6.73, 29.16], [-2.68, 9.13, 39.54], [-2.07, 11.11, 37.95], [-1.15, 8.74, 37.34], [-0.56, 10.72, 35.75], [-2.72, 9.11, 32.66], [-2.08, 11.1, 31.1], [-1.08, 8.75, 30.57], [-0.53, 10.66, 28.9], [-6.92, 5.95, 39.54], [-6.31, 7.94, 37.95], [-5.39, 5.57, 37.34], [-4.8, 7.55, 35.75], [-6.94, 5.95, 32.71], [-6.31, 7.93, 31.11], [-5.51, 5.54, 30.46], [-4.83, 7.52, 28.83], [-5.71, 9.92, 39.54], [-5.1, 11.9, 37.95], [-4.18, 9.53, 37.34], [-3.59, 11.52, 35.75], [-5.73, 9.94, 32.68], [-4.91, 11.91, 31.16], [-4.26, 9.53, 30.44], [-3.6, 11.52, 28.85], [-9.94, 6.75, 39.54], [-9.33, 8.73, 37.95], [-8.42, 6.36, 37.34], [-7.83, 8.34, 35.75], [-9.94, 6.77, 32.77], [-9.43, 8.74, 31.15], [-8.41, 6.36, 30.52], [-7.91, 8.37, 28.94]], "relaxed_positions_A": [[-9.72, 6.86, 6.54], [-4.99, 11.96, 6.82], [-4.14, 10.0, 6.79], [-4.96, 8.42, 7.27], [-1.3, 8.54, 7.59], [-7.95, 6.75, 8.16], [-6.68, 4.8, 8.06], [-3.89, 12.14, 8.62], [-2.68, 10.18, 8.69], [-3.98, 8.25, 8.94], [-6.74, 6.88, 10.05], [-5.44, 4.86, 10.23], [-1.23, 10.1, 10.43], [-3.96, 10.36, 10.72], [-5.19, 8.51, 10.83], [-9.59, 6.47, 11.44], [-7.76, 6.65, 11.57], [-6.8, 5.17, 12.19], [-2.48, 10.32, 12.31], [-1.56, 8.0, 12.65], [-4.28, 8.67, 13.18], [-5.2, 13.48, 13.52], [-4.08, 11.5, 13.65], [-5.04, 10.01, 14.26], [-1.41, 10.22, 14.42], [-2.48, 8.18, 14.99], [-6.69, 6.31, 15.17], [-9.41, 6.58, 15.39], [-2.73, 11.8, 15.68], [-4.08, 9.75, 15.84], [-1.35, 8.5, 16.95], [-5.46, 6.45, 17.11], [-6.69, 4.53, 17.4], [-3.96, 11.94, 17.62], [-5.2, 10.07, 17.8], [-4.13, 8.03, 18.37], [-2.31, 8.24, 18.54], [-6.8, 6.75, 19.15], [-2.48, 11.91, 19.27], [-1.56, 9.58, 19.61], [-4.28, 10.26, 20.15], [-5.2, 7.93, 20.49], [-4.08, 13.08, 20.61], [-5.04, 11.6, 21.19], [-6.85, 4.67, 21.39], [-2.48, 9.75, 21.96], [-1.23, 7.89, 22.13], [-3.96, 8.14, 22.38], [-8.19, 6.24, 22.64], [-4.08, 11.36, 22.76], [-1.32, 10.03, 23.9], [0.02, 8.08, 24.14], [-6.66, 6.14, 24.3], [-9.42, 6.32, 24.79], [-5.25, 11.52, 24.7], [-4.06, 9.69, 25.29], [-2.27, 9.84, 25.56], [-1.42, 8.29, 26.08], [-7.78, 6.33, 26.14], [-1.57, 11.39, 26.33], [1.18, 6.86, 6.54], [0.46, 4.82, 6.82], [1.3, 2.86, 6.79], [0.49, 1.28, 7.27], [-6.75, 8.54, 7.59], [2.95, 6.75, 8.16], [-6.68, 11.94, 8.06], [1.55, 5.0, 8.62], [-8.13, 10.18, 8.69], [-9.43, 8.25, 8.94], [4.15, 6.88, 10.05], [-5.44, 12.0, 10.23], [-6.68, 10.1, 10.43], [1.49, 3.22, 10.72], [0.26, 1.37, 10.83], [1.31, 6.47, 11.44], [3.14, 6.65, 11.57], [-6.8, 12.31, 12.19], [-7.93, 10.32, 12.31], [-7.0, 8.0, 12.65], [-9.73, 8.67, 13.18], [0.24, 6.34, 13.52], [1.37, 4.36, 13.65], [0.41, 2.87, 14.26], [-6.85, 10.22, 14.42], [-7.93, 8.18, 14.99], [4.21, 6.31, 15.17], [1.48, 6.58, 15.39], [2.72, 4.66, 15.68], [1.37, 2.61, 15.84], [-6.8, 8.5, 16.95], [-5.46, 13.59, 17.11], [-6.69, 11.67, 17.4], [1.48, 4.8, 17.62], [0.24, 2.93, 17.8], [-9.58, 8.03, 18.37], [-7.76, 8.24, 18.54], [4.1, 6.75, 19.15], [2.97, 4.77, 19.27], [-7.0, 9.58, 19.61], [1.17, 3.12, 20.15], [0.24, 0.79, 20.49], [1.37, 5.94, 20.61], [0.41, 4.46, 21.2], [-6.85, 11.81, 21.39], [-7.93, 9.75, 21.96], [-6.69, 7.88, 22.13], [-9.41, 8.14, 22.39], [2.72, 6.24, 22.63], [1.37, 4.21, 22.77], [-6.77, 10.03, 23.88], [-5.43, 8.07, 24.13], [4.25, 6.15, 24.29], [1.48, 6.33, 24.76], [0.21, 4.39, 24.71], [1.39, 2.54, 25.31], [-7.71, 9.83, 25.55], [-6.85, 8.29, 26.06], [3.11, 6.33, 26.13], [-7.04, 11.38, 26.3], [-4.27, 6.86, 6.54], [-4.99, 4.82, 6.82], [-4.14, 2.86, 6.79], [0.49, 8.42, 7.27], [-1.3, 1.4, 7.59], [-2.5, 6.75, 8.16], [-1.24, 4.8, 8.06], [-3.89, 5.0, 8.62], [-2.68, 3.04, 8.69], [1.46, 8.25, 8.94], [-1.29, 6.88, 10.05], [0.01, 4.86, 10.23], [-1.23, 2.96, 10.43], [-3.96, 3.22, 10.72], [0.26, 8.51, 10.83], [-4.14, 6.47, 11.44], [-2.31, 6.65, 11.57], [-1.35, 5.17, 12.19], [-2.48, 3.18, 12.31], [3.89, 8.0, 12.65], [1.17, 8.67, 13.18], [-5.2, 6.34, 13.52], [-4.08, 4.36, 13.65], [0.41, 10.01, 14.26], [-1.41, 3.08, 14.42], [2.97, 8.18, 14.99], [-1.24, 6.31, 15.17], [-3.96, 6.58, 15.39], [-2.73, 4.66, 15.68], [1.37, 9.75, 15.84], [-1.35, 1.36, 16.95], [-0.01, 6.45, 17.11], [-1.24, 4.53, 17.4], [-3.96, 4.8, 17.62], [0.24, 10.07, 17.8], [1.32, 8.03, 18.37], [3.14, 8.24, 18.54], [-1.35, 6.75, 19.15], [-2.48, 4.77, 19.27], [-1.56, 2.44, 19.61], [-4.28, 3.12, 20.15], [0.24, 7.93, 20.49], [-4.08, 5.94, 20.61], [-5.04, 4.46, 21.19], [-1.4, 4.66, 21.39], [-2.47, 2.61, 21.97], [4.21, 7.89, 22.13], [1.49, 8.14, 22.39], [-2.73, 6.24, 22.62], [-4.07, 4.22, 22.75], [-1.32, 2.89, 23.91], [0.02, 0.94, 24.15], [-1.2, 6.14, 24.28], [-3.97, 6.32, 24.74], [-5.24, 4.39, 24.67], [1.4, 9.71, 25.31], [-2.26, 2.71, 25.59], [-1.42, 1.16, 26.13], [-2.33, 6.33, 26.1], [-1.55, 4.26, 26.35], [2.16, 3.58, 39.9], [2.77, 5.57, 38.3], [-7.21, 10.34, 37.69], [-6.62, 12.32, 36.11], [2.18, 3.59, 32.87], [2.67, 5.61, 31.32], [-7.31, 10.35, 30.67], [-6.57, 12.33, 29.16], [3.37, 7.55, 39.9], [-1.47, 2.39, 38.3], [4.89, 7.16, 37.69], [0.04, 2.01, 36.11], [3.37, 7.59, 32.91], [-1.33, 2.39, 31.29], [4.77, 7.18, 30.7], [0.03, 1.98, 29.0], [-0.87, 4.38, 39.9], [-0.26, 6.36, 38.3], [0.66, 3.99, 37.69], [1.25, 5.97, 36.11], [-0.92, 4.4, 32.9], [-0.04, 6.32, 31.38], [0.66, 3.96, 30.63], [1.2, 5.97, 29.05], [0.34, 8.34, 39.9], [-4.5, 3.18, 38.3], [1.87, 7.96, 37.69], [-2.99, 2.8, 36.11], [0.35, 8.36, 32.89], [-4.63, 3.23, 31.27], [1.93, 7.98, 30.68], [-3.04, 2.82, 29.1], [-3.9, 5.17, 39.9], [-3.29, 7.15, 38.3], [-2.37, 4.78, 37.69], [-1.78, 6.77, 36.11], [-3.9, 5.14, 32.87], [-3.61, 7.16, 31.29], [-2.4, 4.72, 30.73], [-1.79, 6.75, 29.29], [-2.68, 9.14, 39.9], [-2.08, 11.12, 38.3], [-1.16, 8.75, 37.69], [-0.57, 10.73, 36.11], [-2.7, 9.13, 32.83], [-2.01, 11.1, 31.23], [-1.15, 8.77, 30.71], [-0.51, 10.63, 28.97], [-6.92, 5.96, 39.9], [-6.31, 7.95, 38.3], [-5.4, 5.57, 37.69], [-4.81, 7.56, 36.11], [-6.95, 5.98, 32.84], [-6.25, 7.94, 31.21], [-5.6, 5.57, 30.51], [-4.81, 7.56, 28.96], [-5.71, 9.93, 39.9], [-5.1, 11.91, 38.3], [-4.19, 9.54, 37.69], [-3.6, 11.53, 36.11], [-5.75, 9.94, 32.8], [-5.0, 11.94, 31.3], [-4.17, 9.55, 30.61], [-3.67, 11.55, 29.01], [-9.95, 6.76, 39.9], [-9.34, 8.74, 38.3], [-8.43, 6.37, 37.69], [-7.83, 8.35, 36.11], [-9.9, 6.77, 32.86], [-9.48, 8.75, 31.27], [-8.32, 6.35, 30.62], [-7.93, 8.41, 29.08]], "largest_force_eV_per_A": 0.074}, "notes_on_the_results": {"known_limit": "Against measurements of liquid metals on crystals with a gap, this method's works of separation did worse than predicting no change. They are those of ideal, clean faces, and can be many times the measured ones, above all on diamond, SiC and nitrides. Where our DFT code holds a lanthanide's 4f shell in the core, it uses pslibrary's PAW files with an added f projector. That projector was set by agreement with VASP, so a repeat in VASP isn't wholly independent. "}, "run_times": ["structure search with the learned potential PET-MAD and D3 (252 atoms): 315 s on 16 vCPUs (AMD EPYC).", "r²SCAN+rVV10 potentials and edges of a bulk crystal in our DFT code (20 atoms): 8 s on 16 vCPUs (AMD EPYC).", "HSE06 band edges of a bulk crystal in our DFT code (20 atoms): 67 s on 60 vCPUs (AMD EPYC).", "r²SCAN+rVV10 relaxation of a slab in our DFT code, 4 runs (180 to 252 atoms): 1,494 to 13,155 s each on 16 vCPUs (Intel Xeon).", "r²SCAN+rVV10 single point of a slab in our DFT code (252 atoms): 3,417 s on 60 vCPUs (AMD EPYC).", "r²SCAN+rVV10 single point of a slab in our DFT code (180 atoms): 1,799 s on 16 vCPUs (Intel Xeon).", "r²SCAN+rVV10 relaxation of a slab in our DFT code (72 atoms): 80 s on 16 vCPUs (Intel Xeon).", "r²SCAN+rVV10 single point of a slab in our DFT code (72 atoms): 269 s on 16 vCPUs (Intel Xeon)."]}